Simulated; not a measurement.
{"property": "local vibrational modes of a defect", "host": "quartz-type GeO₂", "formula": "GeO2", "defect": "N on a site of O paired with an interstitial H", "symbol": "N_O–H_i", "charge": "0", "space_group_of_the_host": "P3_121", "series": ["Local modes of an interstitial H paired with another defect, in quartz-type GeO₂", "Local modes of N_O–H_i in quartz-type GeO₂, by charge", "Local modes of N_O–H_i(0) across hosts"], "method": "Every value is calculated by DFT, and not measured, in the plane-wave PAW program VASP 6.6.1, and is in the meta-GGA r²SCAN unless it's under another method's name. The cell has 72 sites, on the lattice of r²SCAN in our DFT code, with one mean-value k-point, a cutoff of 500 eV and the PAW files Ge_d, H_GW, N_GW_new and O_GW_new. Each run began with a rough one in PBEsol. The form and spin that it starts from were the lowest at this charge in HSE06, in a search of many sites, shapes and spins in our DFT code, on an earlier build, in which this charge is stable for some Fermi levels. That leaves out states whose carrier spreads into the host's bands. Such a search misses a lower form in about 4% of cases. r²SCAN relaxed that start, and moved each light atom (H#2 and N#1) by ±0.02 Å along three axes. The other force constants began as the perfect supercell's in r²SCAN, with guessed springs for new bonds. Those that a local mode needs were then calculated, by further moves along it, until at least 95% of it lay along calculated moves. That analysis is by our own code. To compare methods, the screened hybrid HSE06 and the GGAs PBEsol and RPBE were each set to relax the defect in that cell, and to move it there along the highest of those modes, up to three (only the highest of a degenerate set), allowing for a small change in their shape. All keep that one lattice. Each method's own would change its values. A stretch's anharmonic levels solve Schrödinger's equation on r²SCAN's curve along that mode alone. That leaves out its coupling to bends, rotation and the neighbours' own motion, which matters most for H between two atoms or in a strong hydrogen bond. There is no dispersion term, spin–orbit coupling, temperature or zero-point expansion of the lattice.", "lab_check": "For modes of H, r²SCAN passed a check against 43 measured lines, mostly stretches, in Si, Ge, III–V and II–VI compounds and oxides. Taking the anharmonic fundamental where one is given, it was 3.3% off on average and 12% at worst, and its changes between defects in one host were 15% off, with the right sign in all 61 that were over 3%. Ten of those stretches have only a harmonic value, which was 5% too high on average. With the same anharmonic shifts, HSE06 was about 4% off (mostly too high), PBEsol 6% (mostly too low) and RPBE 3%. For modes of heavier atoms, r²SCAN passed a check against 45 measured lines in semiconductors, with none in an oxide. It found no mode for one. Its harmonic values of the rest were 2.0% off on average and 9% at worst, and its changes between defects in one host were 8% off, with the right sign in 269 of the 270 that were over 3%. HSE06 was about 2% off, and PBEsol and RPBE 3 to 4% too low. Over both H and heavier atoms, 45 isotope shifts were 4.6% off. Most of the measured lines were read in abstracts, reviews and tables, and no mode in a gap of the host's bands was among them.", "known_error": "In 95 defects in oxides, nitrides and other crystals with wide gaps, a cell of about twice this size changed local modes by 0.5% on average and 2.6% at most, but for one that relaxed otherwise. A 2×2×2 k-mesh changed those of about 120 defects by 0.2% on average and 3% at most. Harder PAW files at 950 eV changed 115 defects' modes by 0.5% on average and 7% at most. Moving every atom changed three defects' by at most 0.2%. A mode near a band's edge can count as local in one cell and not in another, and one can be missed if it's weakly localised, above all in a gap, or if it lies mostly on a displaced neighbour. Under 1,000 cm⁻¹ HSE06's values, which come from its forces, are now and then rough. ", "definitions": "A local mode here lies outside the perfect crystal's phonon bands (over 1% above their top, or in a gap and 2.5% clear of them), and has at least 30% of its kinetic energy on the light atoms and their neighbours. The defect's other atoms may have modes of their own, which are given apart, and only where they were calculated and lie over 2% above the bands. The point group is that of the atoms within about 3 Å of the defect, to 0.05 Å. Modes that it makes degenerate are given as one, at their mean, since the cell's shape and its k-points can split them, and can lower the point group too. Wavenumbers are harmonic unless they're called anharmonic, and are for each element's commonest isotope. Whether a mode shows in infrared absorption or Raman scattering isn't calculated. A light atom's force constants and own wavenumbers are with every other atom held, along its three principal axes, and aren't lines of a spectrum. Its quartiles are those of the wavenumbers among which its kinetic energy along that axis is shared once all atoms move. Inside the host's bands these are rough, since they rest mostly on the perfect crystal's force constants, and are no sharp lines. A small v is a vacancy.", "notes": ["The perfect host's force constants were calculated with the PAW file Ge_d_GW in place of Ge_d."], "structure_in_r²SCAN": {"shape": "One N lies on a 2-fold site of O, with 1 H at 1.02 Å and 2 Ge at 1.80 to 1.81 Å. One H lies between the sites, with 1 N at 1.02 Å, 2 O at 2.24 to 2.68 Å and 2 Ge at 2.32 to 2.35 Å. Those two atoms are 1.02 Å apart.", "point_group": "C1", "atoms_Å": {"N#1": "0.000 0.000 0.000", "H#2": "-0.894 0.472 0.146", "Ge#3": "1.182 1.242 -0.554", "Ge#4": "0.271 -1.164 1.355", "O#5": "-2.733 1.589 0.775"}, "largest_force_left_eV/Å": 0.005}, "electrons_in_r²SCAN": {"net_spin_μB": 0, "least_gap_within_one_spin_at_the_k_point_eV": 3.85, "energies_of_other_net_spins_above_it_unrelaxed_eV": {"2 μB": 4.27}}, "top_of_the_host's_phonon_bands_in_r²SCAN": "985 cm⁻¹, from the force constants of a perfect cell of 126 sites. Those lack the long-range field of the longest longitudinal optical waves, which may lie higher, or in a gap. Without that field a gap among the optical bands can also close, and a mode in it then isn't listed.", "local_modes": [{"r²SCAN_wavenumber_cm⁻¹": 3417, "degeneracy": 1, "lies": "247% above the host's phonon bands", "motion": "It mainly stretches N#1–H#2.", "shares_of_its_kinetic_energy": {"H#2": 0.94, "N#1": 0.07}, "moves_for_a_longest_of_1": {"N#1": "0.06 -0.03 -0.01", "H#2": "-0.88 0.45 0.12"}, "changes_of_bonds_with_those_moves": {"N#1–H#2": 1.07}, "direction_of_H#2's_move": "83° from the c axis", "isotopes_in_r²SCAN": [{"change": "D in place of H at H#2", "wavenumber_cm⁻¹": 2496, "shift_cm⁻¹": -920.9, "ratio_of_H's_to_D's": 1.369}, {"change": "¹⁵N in place of ¹⁴N at N#1", "wavenumber_cm⁻¹": 3410, "shift_cm⁻¹": -7.4}], "anharmonic_in_r²SCAN": {"fundamental_cm⁻¹": 3265, "change_from_the_harmonic_%": -4.5, "first_overtone_cm⁻¹": 6371, "fundamental_with_D_cm⁻¹": 2415, "ratio_of_H's_to_D's": 1.352, "change_in_N#1–H#2_in_Å_and_energy_in_eV": ["-0.261 2.588", "-0.130 0.461", "0.000 0.000", "0.130 0.261", "0.261 0.810", "0.391 1.426"]}, "by_method_cm⁻¹": {"r²SCAN": 3417, "HSE06": 3481, "PBEsol": 3270, "RPBE": 3353}, "methods'_range_as_%_of_their_mean": 6.2}, {"r²SCAN_wavenumber_cm⁻¹": 1221, "degeneracy": 1, "lies": "24% above the host's phonon bands", "motion": "H#2 moves across its bond to N#1: a bend, or wag.", "shares_of_its_kinetic_energy": {"H#2": 0.84, "N#1": 0.15}, "moves_for_a_longest_of_1": {"N#1": "0.03 0.09 -0.07", "H#2": "-0.30 -0.75 0.59"}, "changes_of_bonds_with_those_moves": {"N#1–Ge#3": -0.1, "N#1–Ge#4": 0.11}, "direction_of_H#2's_move": "54° from the c axis", "isotopes_in_r²SCAN": [{"change": "D in place of H at H#2", "no_value": "It then mixes with other modes, or no longer counts as local."}, {"change": "¹⁵N in place of ¹⁴N at N#1", "wavenumber_cm⁻¹": 1215, "shift_cm⁻¹": -5.9}], "by_method_cm⁻¹": {"r²SCAN": 1221, "HSE06": 1247, "PBEsol": 1190, "RPBE": 1207}, "methods'_range_as_%_of_their_mean": 4.6}, {"r²SCAN_wavenumber_cm⁻¹": 684, "degeneracy": 1, "lies": "in the gap between the host's phonon bands, from 613 to 855 cm⁻¹", "motion": "H#2 moves across its bond to N#1: a bend, or wag.", "shares_of_its_kinetic_energy": {"H#2": 0.48, "N#1": 0.32, "Ge#4": 0.06, "Ge#3": 0.06}, "moves_for_a_longest_of_1": {"N#1": "-0.20 0.08 -0.01", "H#2": "-0.53 -0.37 -0.76"}, "changes_of_bonds_with_those_moves": {"N#1–Ge#3": 0.1, "N#1–Ge#4": 0.13}, "direction_of_H#2's_move": "40° from the c axis", "isotopes_in_r²SCAN": [{"change": "D in place of H at H#2", "no_value": "It then mixes with other modes, or no longer counts as local."}, {"change": "¹⁵N in place of ¹⁴N at N#1", "wavenumber_cm⁻¹": 677, "shift_cm⁻¹": -7.3}], "by_method_cm⁻¹": {"r²SCAN": 684, "HSE06": 681, "PBEsol": 685, "RPBE": 698}, "methods'_range_as_%_of_their_mean": 2.5}], "light_atoms_in_r²SCAN": [{"atom": "H#2", "neighbours_Å": {"N#1": 1.022}, "nearest_N_O_or_F_that_it_faces": "O#5, at 2.24 Å from it and 3.26 Å from N#1, with an angle of 171° at the H", "principal_axes": [{"axis": "-0.88 0.45 0.12", "force_constant_eV/Å²": 40.5, "own_wavenumber_cm⁻¹": 3306, "quartiles_cm⁻¹": [3420, 3420, 3420]}, {"axis": "-0.30 -0.75 0.59", "force_constant_eV/Å²": 5.04, "own_wavenumber_cm⁻¹": 1166, "quartiles_cm⁻¹": [1220, 1220, 1220]}, {"axis": "0.36 0.49 0.80", "force_constant_eV/Å²": 1.21, "own_wavenumber_cm⁻¹": 571, "quartiles_cm⁻¹": [460, 580, 680]}], "harmonic_zero_point_energy_saved_by_D_meV": 89}, {"atom": "N#1", "neighbours_Å": {"H#2": 1.022, "Ge#3": 1.802, "Ge#4": 1.807}, "principal_axes": [{"axis": "-0.91 0.41 0.05", "force_constant_eV/Å²": 50.5, "own_wavenumber_cm⁻¹": 990, "quartiles_cm⁻¹": [250, 470, 680]}, {"axis": "-0.31 -0.74 0.59", "force_constant_eV/Å²": 40.8, "own_wavenumber_cm⁻¹": 890, "quartiles_cm⁻¹": [820, 850, 920]}, {"axis": "0.28 0.52 0.80", "force_constant_eV/Å²": 7.44, "own_wavenumber_cm⁻¹": 380, "quartiles_cm⁻¹": [250, 310, 480]}]}], "bonds_by_method_Å": {"H#2···O#5": {"r²SCAN": 2.242, "HSE06": 2.249, "PBEsol": 2.159, "RPBE": 2.219}, "N#1–H#2": {"r²SCAN": 1.022, "HSE06": 1.018, "PBEsol": 1.036, "RPBE": 1.028}}, "host_crystal": {"primitive_cell_Å": ["4.9873 0.0000 0.0000", "-2.4936 4.3191 0.0000", "0.0000 0.0000 5.6746"], "supercell_matrices": {"72 sites": [[-1, -2, -1], [1, 2, -1], [2, 0, 1]]}}, "run_times": ["r²SCAN relaxation, force constants and local modes, in VASP, in the small cell (73 atoms): 4,070 s on 16 vCPUs (AMD EPYC).", "HSE06 relaxation and displacements, in VASP, in the small cell (73 atoms): 3,093 s on 32 vCPUs (Intel Xeon).", "PBEsol relaxation and displacements, in VASP, in the small cell (73 atoms): 803 s on 16 vCPUs (Intel Xeon).", "RPBE relaxation and displacements, in VASP, in the small cell (73 atoms): 961 s on 16 vCPUs (AMD EPYC).", "r²SCAN single point at another spin, in VASP, in the small cell (73 atoms): 165 s on 16 vCPUs (AMD EPYC)."]}